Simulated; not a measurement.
{"formula": "Ba5Sb3F", "space_group": "I4/mcm", "property": "Bader charges", "method": {"name": "r²SCAN+rVV10, with Bader's analysis of the density", "program": "our DFT code", "known_error": "In our tests on over 100 crystals, our DFT code's and VASP's mean charges of an element differed by 0.01 e in the median, and by about 0.3 e at most, in perchlorates, where our DFT code's match a calculation with all the electrons."}, "notes": ["Sites are numbered by element in the order of the structure's list, and are given only where an element's atoms differ by 0.05 e or more.", "A Bader charge is not an oxidation state: in a salt it's usually smaller, and in an alloy it also counts how the atoms share the space.", "Our own script averages the atoms' charges, and gives any maximum of the density on a bond between two like atoms of a non-metal or metalloid to those atoms.", "The values leave out spin–orbit coupling.", "The remaining notes are on the crystal's structure and ground state.", "Without spin–orbit coupling, a narrow gap in r²SCAN+rVV10 of a compound of Sb, Te, Hg or Tl can be too wide as well as too narrow.", "With spin–orbit coupling a gap in r²SCAN+rVV10 is usually too narrow, so it needn't be nearer the real one than the gap without."], "structure": {"cell": {"a": 9.401, "c": 15.391}, "sites": [["Ba", "4c", 0, 0, 0], ["Ba", "16l", 0.1532, 0.6532, 0.1426], ["Sb", "4a", 0, 0, 0.25], ["Sb", "8h", 0.3488, 0.8488, 0], ["F", "4b", 0, 0.5, 0.25]], "relaxed_in": "r²SCAN+rVV10", "starting_structure": "a guess, made by putting other elements into another crystal's structure, and relaxing or resizing it with learned potentials"}, "values": {"mean_charges_e": {"Ba": 1.31, "Sb": -1.88, "F": -0.88}, "charges_of_unlike_sites_e": {"Ba1": 1.25, "Ba2": 1.32, "Sb1": -1.97, "Sb2": -1.84}, "mean_basin_volumes_Å3": {"Ba": 30.7, "Sb": 56.7, "F": 16.4}}, "ground_state": {"method": "r²SCAN+rVV10", "program": "our DFT code", "energy_above_hull_meV_per_atom": 0, "magnetic_order": "none"}, "run_times": {"this_property": ["Our DFT code, r²SCAN+rVV10 single point with Bader charges (18 atoms, 75 k-points): 21 s on 16 vCPUs (AMD EPYC)."]}}